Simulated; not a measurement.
{"series": "Wet etching of Ge(SiH₃)(OH)₂–SiH₃ by HF", "what_changes": "the number of explicit waters", "about": "These values are gathered from the members' own records, and the series may have further members that aren't given here. A pair of members is compared in the methods that have both. The methods disagree on it if two put it in opposite orders, each by more than any stated margin, and it's otherwise too close to tell if one is within that margin. Signs are counted likewise. A percentage is null where the mean size is within the margin. Agreement between methods doesn't show that they're right.", "quantities": [{"quantity": "the free-energy barrier at 25 °C, in kJ/mol, as the largest rise from the separate reactants, their complex or an intermediate", "methods_and_checks": ["Each cluster is a free molecule, whose name gives the bond that breaks after a dash, or as atoms 1 and 2 of its SMILES, and one step's rate isn't a film's etch rate. The functionals' values are def2-TZVPD single points by PySCF 2.15.1, in SMD water unless another continuum is named, on B3LYP-D4's structures, which a learned potential proposed, and with B3LYP-D4's vibrations. Any CCSD(T) is Psi4 1.11's DLPNO, with MP2's correction to the basis limit and ωB97M-V's solvation. The separate reactants are the cluster alone, and the etchant with its waters, each at 1 mol/L but for water, which is pure. Every method's barrier is along the path whose top is the lowest found by ωB97M-V, though it may start from a minimum beside that path, and every method's highest free energy is on that same path, which needn't be the lowest by the other methods. These calculations missed their check against measurements. ωB97M-V's barriers are 13 kJ/mol (17%) off on average for molecules in water, and order 49 of 53 clearly different pairs rightly, but its differences are about as far off as the measured ones are large. Against films' etch rates it's 27 kJ/mol (30%) off for Si, Ge and their compounds, and 44 (54%) too low for metals' oxides. It orders only 24 of 35 clear pairs of films rightly, and wrongly makes nitride faster than silica in dilute HF, and Ge slower than Si in H₂O₂."], "members": [{"member": "no further water molecules", "note": "Direct.", "ωB97M-V": 177.2, "PBE0-D3(BJ)": 177.0, "r²SCAN-D4": 159.3, "LC-ωPBE-D3(BJ)": 182.5, "CCSD(T)": 191.4, "ωB97M-V in C-PCM": 178.9}, {"member": "1 further water molecule", "note": "Direct.", "ωB97M-V": 192.2, "PBE0-D3(BJ)": 186.9, "r²SCAN-D4": 168.5, "LC-ωPBE-D3(BJ)": 198.7, "CCSD(T)": 203.5, "ωB97M-V in C-PCM": 194.1}, {"member": "2 further water molecules", "note": "Direct.", "ωB97M-V": 157.8, "PBE0-D3(BJ)": 157.2, "r²SCAN-D4": 148.2, "LC-ωPBE-D3(BJ)": 174.0, "ωB97M-V in C-PCM": 171.1}, {"member": "3 further water molecules", "note": "Associative.", "ωB97M-V": 148.5, "PBE0-D3(BJ)": 145.5, "r²SCAN-D4": 142.8, "LC-ωPBE-D3(BJ)": 162.8, "CCSD(T)": 163.9, "ωB97M-V in C-PCM": 153.8}, {"member": "4 further water molecules", "note": "Direct.", "ωB97M-V": 147.1, "PBE0-D3(BJ)": 144.9, "r²SCAN-D4": 139.5, "LC-ωPBE-D3(BJ)": 162.8, "ωB97M-V in C-PCM": 155.0}, {"member": "6 further water molecules", "note": "Associative.", "ωB97M-V": 146.7, "PBE0-D3(BJ)": 140.0, "r²SCAN-D4": 137.1, "LC-ωPBE-D3(BJ)": 160.4, "ωB97M-V in C-PCM": 148.9}], "agreement": {"margin": 4.0, "all methods": {"on_each_member's_sign": {"agree": 6, "disagree": 0}, "on_each_pair's_order": {"agree": 12, "disagree": 0, "too_close_to_tell": 3}}, "PBE0-D3(BJ) against ωB97M-V": {"on_each_member's_sign": {"agree": 6, "disagree": 0}, "on_each_pair's_order": {"agree": 12, "disagree": 0, "too_close_to_tell": 3}, "mean_difference": -3.0, "mean_absolute_difference_as_percent_of_the_mean_size": 1.9, "mean_absolute_difference_in_changes_between_members_as_percent_of_their_mean_size": 14.5}, "r²SCAN-D4 against ωB97M-V": {"on_each_member's_sign": {"agree": 6, "disagree": 0}, "on_each_pair's_order": {"agree": 12, "disagree": 0, "too_close_to_tell": 3}, "mean_difference": -12.3, "mean_absolute_difference_as_percent_of_the_mean_size": 7.6, "mean_absolute_difference_in_changes_between_members_as_percent_of_their_mean_size": 37.0}, "LC-ωPBE-D3(BJ) against ωB97M-V": {"on_each_member's_sign": {"agree": 6, "disagree": 0}, "on_each_pair's_order": {"agree": 12, "disagree": 0, "too_close_to_tell": 3}, "mean_difference": 12.0, "mean_absolute_difference_as_percent_of_the_mean_size": 7.4, "mean_absolute_difference_in_changes_between_members_as_percent_of_their_mean_size": 25.3}, "ωB97M-V in C-PCM against ωB97M-V": {"on_each_member's_sign": {"agree": 6, "disagree": 0}, "on_each_pair's_order": {"agree": 12, "disagree": 0, "too_close_to_tell": 3}, "mean_difference": 5.38, "mean_absolute_difference_as_percent_of_the_mean_size": 3.3, "mean_absolute_difference_in_changes_between_members_as_percent_of_their_mean_size": 24.2}, "CCSD(T) against ωB97M-V": {"on_each_member's_sign": {"agree": 3, "disagree": 0}, "on_each_pair's_order": {"agree": 3, "disagree": 0}, "mean_difference": 13.6, "mean_absolute_difference_as_percent_of_the_mean_size": 7.9, "mean_absolute_difference_in_changes_between_members_as_percent_of_their_mean_size": 9.4}}}, {"quantity": "the path's highest free energy above the separate reactants at 25 °C, in kJ/mol", "methods_and_checks": ["Each cluster is a free molecule, whose name gives the bond that breaks after a dash, or as atoms 1 and 2 of its SMILES, and one step's rate isn't a film's etch rate. The functionals' values are def2-TZVPD single points by PySCF 2.15.1, in SMD water unless another continuum is named, on B3LYP-D4's structures, which a learned potential proposed, and with B3LYP-D4's vibrations. Any CCSD(T) is Psi4 1.11's DLPNO, with MP2's correction to the basis limit and ωB97M-V's solvation. The separate reactants are the cluster alone, and the etchant with its waters, each at 1 mol/L but for water, which is pure. Every method's barrier is along the path whose top is the lowest found by ωB97M-V, though it may start from a minimum beside that path, and every method's highest free energy is on that same path, which needn't be the lowest by the other methods. These calculations missed their check against measurements. ωB97M-V's barriers are 13 kJ/mol (17%) off on average for molecules in water, and order 49 of 53 clearly different pairs rightly, but its differences are about as far off as the measured ones are large. Against films' etch rates it's 27 kJ/mol (30%) off for Si, Ge and their compounds, and 44 (54%) too low for metals' oxides. It orders only 24 of 35 clear pairs of films rightly, and wrongly makes nitride faster than silica in dilute HF, and Ge slower than Si in H₂O₂."], "members": [{"member": "no further water molecules", "ωB97M-V": 175.9, "PBE0-D3(BJ)": 171.8, "r²SCAN-D4": 153.6, "LC-ωPBE-D3(BJ)": 180.0, "CCSD(T)": 191.4, "ωB97M-V in C-PCM": 176.6}, {"member": "1 further water molecule", "ωB97M-V": 192.2, "PBE0-D3(BJ)": 186.9, "r²SCAN-D4": 168.5, "LC-ωPBE-D3(BJ)": 198.7, "CCSD(T)": 203.5, "ωB97M-V in C-PCM": 194.1}, {"member": "2 further water molecules", "ωB97M-V": 157.8, "PBE0-D3(BJ)": 157.2, "r²SCAN-D4": 148.2, "LC-ωPBE-D3(BJ)": 174.0, "ωB97M-V in C-PCM": 171.1}, {"member": "3 further water molecules", "ωB97M-V": 148.5, "PBE0-D3(BJ)": 145.5, "r²SCAN-D4": 142.8, "LC-ωPBE-D3(BJ)": 162.8, "CCSD(T)": 163.9, "ωB97M-V in C-PCM": 153.8}, {"member": "4 further water molecules", "ωB97M-V": 147.1, "PBE0-D3(BJ)": 144.9, "r²SCAN-D4": 139.5, "LC-ωPBE-D3(BJ)": 162.8, "ωB97M-V in C-PCM": 155.0}, {"member": "6 further water molecules", "ωB97M-V": 146.7, "PBE0-D3(BJ)": 140.0, "r²SCAN-D4": 137.1, "LC-ωPBE-D3(BJ)": 160.4, "ωB97M-V in C-PCM": 148.9}], "agreement": {"margin": 4.0, "all methods": {"on_each_member's_sign": {"agree": 6, "disagree": 0}, "on_each_pair's_order": {"agree": 12, "disagree": 0, "too_close_to_tell": 3}}, "PBE0-D3(BJ) against ωB97M-V": {"on_each_member's_sign": {"agree": 6, "disagree": 0}, "on_each_pair's_order": {"agree": 12, "disagree": 0, "too_close_to_tell": 3}, "mean_difference": -3.65, "mean_absolute_difference_as_percent_of_the_mean_size": 2.3, "mean_absolute_difference_in_changes_between_members_as_percent_of_their_mean_size": 12.7}, "r²SCAN-D4 against ωB97M-V": {"on_each_member's_sign": {"agree": 6, "disagree": 0}, "on_each_pair's_order": {"agree": 12, "disagree": 0, "too_close_to_tell": 3}, "mean_difference": -13.1, "mean_absolute_difference_as_percent_of_the_mean_size": 8.1, "mean_absolute_difference_in_changes_between_members_as_percent_of_their_mean_size": 41.5}, "LC-ωPBE-D3(BJ) against ωB97M-V": {"on_each_member's_sign": {"agree": 6, "disagree": 0}, "on_each_pair's_order": {"agree": 12, "disagree": 0, "too_close_to_tell": 3}, "mean_difference": 11.8, "mean_absolute_difference_as_percent_of_the_mean_size": 7.3, "mean_absolute_difference_in_changes_between_members_as_percent_of_their_mean_size": 27.4}, "ωB97M-V in C-PCM against ωB97M-V": {"on_each_member's_sign": {"agree": 6, "disagree": 0}, "on_each_pair's_order": {"agree": 12, "disagree": 0, "too_close_to_tell": 3}, "mean_difference": 5.22, "mean_absolute_difference_as_percent_of_the_mean_size": 3.2, "mean_absolute_difference_in_changes_between_members_as_percent_of_their_mean_size": 26.0}, "CCSD(T) against ωB97M-V": {"on_each_member's_sign": {"agree": 3, "disagree": 0}, "on_each_pair's_order": {"agree": 3, "disagree": 0}, "mean_difference": 14.1, "mean_absolute_difference_as_percent_of_the_mean_size": 8.2, "mean_absolute_difference_in_changes_between_members_as_percent_of_their_mean_size": 9.6}}}]}